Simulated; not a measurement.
{"title": "Electromigration through the bulk of Al5Mo: activation energies and diffusion coefficients", "crystal": {"formula": "Al5Mo", "structure": "space group R-3c", "space group": "R-3c (167)", "r²SCAN conventional cell's edges in Å, and its angles": [4.904, 4.904, 26.212, 90.0, 90.0, 120.0]}, "method": "Plane-wave PAW DFT in our DFT code, in a periodic cell of 192 sites, at the perfect crystal's lattice at 0 K, with no spin–orbit coupling or zero-point energy. The learned potential PET-MAD proposed the starting structures, and gives none of the values. Structures and vibrations are r²SCAN's, without spin, with 0.25 eV of Gaussian smearing and k-points about 0.22 Å⁻¹ apart. Energies are single points on an interpolated mesh that is three times as fine, extrapolated from 0.15 eV of smearing to none, each with a search for lower electronic and magnetic states at 0.32 Å⁻¹. PBEsol and RPBE take those structures, scaled to their own volumes of the crystal. The smooth cutoff's middle is 450 eV in r²SCAN and 360 eV in the others. Each energy is corrected to zero pressure, by r²SCAN's stress and bulk modulus. Saddles are from climbing-image elastic bands, and each carrier counts only the lowest routes that were found.", "lab_check": "This method missed its lab check. The main method differed from the measured values of 12 energies of vacancies' formation and migration by 12% on average; 5 elements' activation energies of self-diffusion by 3% on average; 5 elements' diffusion coefficients at high temperatures by a factor of 6.9 on average (all too low); 7 tracers' activation energies in compounds by 27% on average (5 too high); and 4 tracers' diffusion coefficients in compounds by a factor of 110 on average (all too low). Those are in Al, Co, Cu, Mo, MoSi2, Ni2Si, Ni3Al, NiAl, TiAl and W, and we found no firm value for Ru, Rh or Ir. Only the compounds' tracers were outside our limits. Compounds were taken as exactly stoichiometric, though a slight excess of one element can move their energies by more than these misses.", "our_tests": "In r²SCAN, in five or six crystals of high symmetry, cells of over twice the size moved 24 single defects' formation energies by 2% on average (0.13 eV at most), and 10 vacancies' barriers by 2% (0.08 eV). One of those cells' 9 searches for an interstitial missed its lowest form, by 0.2 eV. Denser k-points moved such energies by under 1% on average, and prefactors by up to threefold. A second search, on another potential, repeated 20 of 20 defects' barriers, and VASP's single points differed on 13 by under 1% on average (0.04 eV at most). A search can still miss a lower form or route. ", "about": "A current moves atoms by biasing their diffusion, and this gives that diffusion through the bulk, from the listed carriers alone. Their walks' count of parallel paths can be threefold off. A narrow line's surfaces and boundaries are usually faster. An activation energy is the slope of an Arrhenius plot at 300 °C, and includes the carrier's formation. An element's D is its drift speed under a unit force on its atoms, times kT. It counts only net transport. Cycles that swap like atoms add nothing to it, so a tracer can diffuse many times faster, with a lower activation energy. The faster element's drift first changes the composition, while a void needs whole formula units to leave, whose D is that with the composition kept. The divacancy has one vacancy of each element, and an antisite's vacancy is on the sites that the antisite has joined. Defects are dilute and in equilibrium, which a real film may be far from at 400 °C or less. All methods take their entropies from r²SCAN's classical harmonic vibrations, with any under 1.0 THz raised to that, and with an even thermal expansion to first order. Electrons' and spins' entropies are left out. A compound's formation energies are effective ones: the slope of the Arrhenius plot of a defect's number at 300 °C, at a fixed composition, which is about zero for the defect that holds an excess. An excess of either element is held in solution, though a real crystal may shed it as another phase. The temperatures stand for a working chip, an accelerated test and the hottest step in making its wiring, at zero pressure. The current's force isn't calculated here.", "carriers that rest as other defects, in r²SCAN": {"Mo interstitial": "Mo on Al's site and Al interstitial"}, "by composition": {"stoichiometric": {"in the basal plane": {"each carrier's activation energy at its limiting saddle, eV": {"Al vacancy": {"r²SCAN": 1.45, "PBEsol": 1.37, "RPBE": 1.23}, "Mo vacancy": "no route found", "Al antisite with a vacancy": {"r²SCAN": 5.95, "PBEsol": 5.77, "RPBE": 5.24}, "Mo antisite with a vacancy": {"r²SCAN": 4.98, "PBEsol": 4.69, "RPBE": 4.49}, "divacancy": {"r²SCAN": 5.76, "PBEsol": 5.62, "RPBE": 5.11}, "Al interstitial": {"r²SCAN": 4.94, "PBEsol": 4.74, "RPBE": 4.53}, "Mo interstitial": {"r²SCAN": 7.42, "PBEsol": 6.89, "RPBE": 6.67}}, "Al": {"set mainly, in r²SCAN at 300 °C, by the": "Al vacancy", "activation energy, eV": {"r²SCAN": 1.45, "PBEsol": 1.38, "RPBE": 1.25, "spread": "0.20 eV, or 15% of their mean size"}, "r²SCAN prefactor, cm²/s": 0.02, "r²SCAN activation volume, in atoms' volumes": 0.78, "log10 of D, in cm²/s": {"100 °C": {"r²SCAN": -21.4, "PBEsol": -20.3, "RPBE": -18.4, "spread": 3.0}, "300 °C": {"r²SCAN": -14.5, "PBEsol": -13.8, "RPBE": -12.6, "spread": 1.9}, "400 °C": {"r²SCAN": -12.6, "PBEsol": -12.0, "RPBE": -10.9, "spread": 1.7}}}, "Mo": {"set mainly, in r²SCAN at 300 °C, by the": "Mo antisite with a vacancy", "activation energy, eV": {"r²SCAN": 4.98, "PBEsol": 4.69, "RPBE": 4.49, "spread": "0.49 eV, or 10% of their mean size"}, "r²SCAN prefactor, cm²/s": 30.0, "r²SCAN activation volume, in atoms' volumes": 0.51, "log10 of D, in cm²/s": {"100 °C": {"r²SCAN": -65.8, "PBEsol": -61.8, "RPBE": -59.1, "spread": 6.7}, "300 °C": {"r²SCAN": -42.3, "PBEsol": -39.7, "RPBE": -37.9, "spread": 4.4}, "400 °C": {"r²SCAN": -35.8, "PBEsol": -33.6, "RPBE": -32.1, "spread": 3.7}}}, "whole formula units": {"set mainly, in r²SCAN at 300 °C, by the": "Mo antisite with a vacancy", "activation energy, eV": {"r²SCAN": 4.98, "PBEsol": 4.69, "RPBE": 4.49, "spread": "0.49 eV, or 10% of their mean size"}, "r²SCAN prefactor, cm²/s": 200.0, "r²SCAN activation volume, in atoms' volumes": 0.51, "log10 of D, in cm²/s": {"100 °C": {"r²SCAN": -65.0, "PBEsol": -61.1, "RPBE": -58.3, "spread": 6.7}, "300 °C": {"r²SCAN": -41.5, "PBEsol": -38.9, "RPBE": -37.2, "spread": 4.3}, "400 °C": {"r²SCAN": -35.0, "PBEsol": -32.8, "RPBE": -31.3, "spread": 3.7}}}}, "along c": {"each carrier's activation energy at its limiting saddle, eV": {"Al vacancy": {"r²SCAN": 1.69, "PBEsol": 1.54, "RPBE": 1.38}, "Mo vacancy": "no route found", "Al antisite with a vacancy": {"r²SCAN": 6.55, "PBEsol": 6.29, "RPBE": 5.75}, "Mo antisite with a vacancy": {"r²SCAN": 5.48, "PBEsol": 5.23, "RPBE": 5.0}, "divacancy": "no route found", "Al interstitial": {"r²SCAN": 5.16, "PBEsol": 4.88, "RPBE": 4.65}, "Mo interstitial": {"r²SCAN": 7.54, "PBEsol": 6.93, "RPBE": 6.69}}, "Al": {"set mainly, in r²SCAN at 300 °C, by the": "Al vacancy", "activation energy, eV": {"r²SCAN": 1.68, "PBEsol": 1.54, "RPBE": 1.38, "spread": "0.31 eV, or 20% of their mean size"}, "r²SCAN prefactor, cm²/s": 0.02, "r²SCAN activation volume, in atoms' volumes": 0.85, "log10 of D, in cm²/s": {"100 °C": {"r²SCAN": -24.4, "PBEsol": -22.5, "RPBE": -20.2, "spread": 4.2}, "300 °C": {"r²SCAN": -16.5, "PBEsol": -15.2, "RPBE": -13.7, "spread": 2.8}, "400 °C": {"r²SCAN": -14.3, "PBEsol": -13.2, "RPBE": -11.9, "spread": 2.4}}}, "Mo": {"set mainly, in r²SCAN at 300 °C, by the": "Mo antisite with a vacancy", "activation energy, eV": {"r²SCAN": 5.48, "PBEsol": 5.23, "RPBE": 4.99, "spread": "0.49 eV, or 9% of their mean size"}, "r²SCAN prefactor, cm²/s": 80.0, "r²SCAN activation volume, in atoms' volumes": 0.44, "log10 of D, in cm²/s": {"100 °C": {"r²SCAN": -72.1, "PBEsol": -68.7, "RPBE": -65.5, "spread": 6.6}, "300 °C": {"r²SCAN": -46.3, "PBEsol": -44.1, "RPBE": -42.0, "spread": 4.3}, "400 °C": {"r²SCAN": -39.1, "PBEsol": -37.3, "RPBE": -35.5, "spread": 3.6}}}, "whole formula units": {"set mainly, in r²SCAN at 300 °C, by the": "Mo antisite with a vacancy", "activation energy, eV": {"r²SCAN": 5.48, "PBEsol": 5.23, "RPBE": 4.99, "spread": "0.49 eV, or 9% of their mean size"}, "r²SCAN prefactor, cm²/s": 500.0, "r²SCAN activation volume, in atoms' volumes": 0.44, "log10 of D, in cm²/s": {"100 °C": {"r²SCAN": -71.3, "PBEsol": -68.0, "RPBE": -64.8, "spread": 6.5}, "300 °C": {"r²SCAN": -45.5, "PBEsol": -43.3, "RPBE": -41.2, "spread": 4.3}, "400 °C": {"r²SCAN": -38.4, "PBEsol": -36.5, "RPBE": -34.7, "spread": 3.7}}}}}, "0.2 at.% more Al": {"in the basal plane": {"each carrier's activation energy at its limiting saddle, eV": {"Al vacancy": {"r²SCAN": 1.6, "PBEsol": 1.52, "RPBE": 1.36}, "Mo vacancy": "no route found", "Al antisite with a vacancy": {"r²SCAN": 4.25, "PBEsol": 4.11, "RPBE": 3.81}, "Mo antisite with a vacancy": {"r²SCAN": 6.07, "PBEsol": 5.75, "RPBE": 5.4}, "divacancy": {"r²SCAN": 5.14, "PBEsol": 5.02, "RPBE": 4.59}, "Al interstitial": {"r²SCAN": 4.78, "PBEsol": 4.59, "RPBE": 4.4}, "Mo interstitial": {"r²SCAN": 8.19, "PBEsol": 7.64, "RPBE": 7.32}}, "Al": {"set mainly, in r²SCAN at 300 °C, by the": "Al vacancy", "activation energy, eV": {"r²SCAN": 1.6, "PBEsol": 1.53, "RPBE": 1.38, "spread": "0.23 eV, or 15% of their mean size"}, "r²SCAN prefactor, cm²/s": 0.04, "r²SCAN activation volume, in atoms' volumes": 0.89, "log10 of D, in cm²/s": {"100 °C": {"r²SCAN": -23.0, "PBEsol": -22.0, "RPBE": -19.8, "spread": 3.2}, "300 °C": {"r²SCAN": -15.5, "PBEsol": -14.8, "RPBE": -13.3, "spread": 2.2}, "400 °C": {"r²SCAN": -13.4, "PBEsol": -12.8, "RPBE": -11.5, "spread": 1.9}}}, "Mo": {"set mainly, in r²SCAN at 300 °C, by the": "Al antisite with a vacancy", "activation energy, eV": {"r²SCAN": 4.25, "PBEsol": 4.12, "RPBE": 3.82, "spread": "0.44 eV, or 11% of their mean size"}, "r²SCAN prefactor, cm²/s": 0.001, "r²SCAN activation volume, in atoms' volumes": 1.15, "log10 of D, in cm²/s": {"100 °C": {"r²SCAN": -60.3, "PBEsol": -58.5, "RPBE": -54.3, "spread": 6.0}, "300 °C": {"r²SCAN": -40.2, "PBEsol": -39.0, "RPBE": -36.4, "spread": 3.8}, "400 °C": {"r²SCAN": -34.7, "PBEsol": -33.7, "RPBE": -31.4, "spread": 3.3}}}, "whole formula units": {"set mainly, in r²SCAN at 300 °C, by the": "Al antisite with a vacancy", "activation energy, eV": {"r²SCAN": 4.25, "PBEsol": 4.12, "RPBE": 3.82, "spread": "0.44 eV, or 11% of their mean size"}, "r²SCAN prefactor, cm²/s": 0.009, "r²SCAN activation volume, in atoms' volumes": 1.15, "log10 of D, in cm²/s": {"100 °C": {"r²SCAN": -59.5, "PBEsol": -57.7, "RPBE": -53.6, "spread": 5.9}, "300 °C": {"r²SCAN": -39.5, "PBEsol": -38.3, "RPBE": -35.6, "spread": 3.9}, "400 °C": {"r²SCAN": -33.9, "PBEsol": -32.9, "RPBE": -30.6, "spread": 3.3}}}}, "along c": {"each carrier's activation energy at its limiting saddle, eV": {"Al vacancy": {"r²SCAN": 1.84, "PBEsol": 1.69, "RPBE": 1.51}, "Mo vacancy": "no route found", "Al antisite with a vacancy": {"r²SCAN": 4.85, "PBEsol": 4.64, "RPBE": 4.32}, "Mo antisite with a vacancy": {"r²SCAN": 6.56, "PBEsol": 6.28, "RPBE": 5.9}, "divacancy": "no route found", "Al interstitial": {"r²SCAN": 5.01, "PBEsol": 4.73, "RPBE": 4.52}, "Mo interstitial": {"r²SCAN": 8.31, "PBEsol": 7.68, "RPBE": 7.34}}, "Al": {"set mainly, in r²SCAN at 300 °C, by the": "Al vacancy", "activation energy, eV": {"r²SCAN": 1.84, "PBEsol": 1.69, "RPBE": 1.51, "spread": "0.33 eV, or 20% of their mean size"}, "r²SCAN prefactor, cm²/s": 0.06, "r²SCAN activation volume, in atoms' volumes": 0.97, "log10 of D, in cm²/s": {"100 °C": {"r²SCAN": -26.1, "PBEsol": -24.1, "RPBE": -21.6, "spread": 4.5}, "300 °C": {"r²SCAN": -17.4, "PBEsol": -16.1, "RPBE": -14.5, "spread": 2.9}, "400 °C": {"r²SCAN": -15.0, "PBEsol": -13.9, "RPBE": -12.5, "spread": 2.5}}}, "Mo": {"set mainly, in r²SCAN at 300 °C, by the": "Al antisite with a vacancy", "activation energy, eV": {"r²SCAN": 4.85, "PBEsol": 4.64, "RPBE": 4.32, "spread": "0.52 eV, or 11% of their mean size"}, "r²SCAN prefactor, cm²/s": 0.006, "r²SCAN activation volume, in atoms' volumes": 1.06, "log10 of D, in cm²/s": {"100 °C": {"r²SCAN": -67.6, "PBEsol": -64.8, "RPBE": -60.6, "spread": 7.0}, "300 °C": {"r²SCAN": -44.8, "PBEsol": -43.0, "RPBE": -40.2, "spread": 4.6}, "400 °C": {"r²SCAN": -38.5, "PBEsol": -36.9, "RPBE": -34.6, "spread": 3.9}}}, "whole formula units": {"set mainly, in r²SCAN at 300 °C, by the": "Al antisite with a vacancy", "activation energy, eV": {"r²SCAN": 4.85, "PBEsol": 4.64, "RPBE": 4.32, "spread": "0.52 eV, or 11% of their mean size"}, "r²SCAN prefactor, cm²/s": 0.04, "r²SCAN activation volume, in atoms' volumes": 1.06, "log10 of D, in cm²/s": {"100 °C": {"r²SCAN": -66.9, "PBEsol": -64.1, "RPBE": -59.8, "spread": 7.1}, "300 °C": {"r²SCAN": -44.0, "PBEsol": -42.2, "RPBE": -39.5, "spread": 4.5}, "400 °C": {"r²SCAN": -37.7, "PBEsol": -36.1, "RPBE": -33.8, "spread": 3.9}}}}}, "0.2 at.% more Mo": {"in the basal plane": {"each carrier's activation energy at its limiting saddle, eV": {"Al vacancy": {"r²SCAN": 1.04, "PBEsol": 1.0, "RPBE": 0.86}, "Mo vacancy": "no route found", "Al antisite with a vacancy": {"r²SCAN": 10.36, "PBEsol": 9.82, "RPBE": 9.27}, "Mo antisite with a vacancy": {"r²SCAN": 2.17, "PBEsol": 2.11, "RPBE": 1.92}, "divacancy": {"r²SCAN": 7.37, "PBEsol": 7.1, "RPBE": 6.58}, "Al interstitial": {"r²SCAN": 5.34, "PBEsol": 5.11, "RPBE": 4.9}, "Mo interstitial": {"r²SCAN": 5.41, "PBEsol": 5.05, "RPBE": 4.83}}, "Al": {"set mainly, in r²SCAN at 300 °C, by the": "Al vacancy", "activation energy, eV": {"r²SCAN": 1.05, "PBEsol": 1.01, "RPBE": 0.88, "spread": "0.17 eV, or 17% of their mean size"}, "r²SCAN prefactor, cm²/s": 0.002, "r²SCAN activation volume, in atoms' volumes": 0.81, "log10 of D, in cm²/s": {"100 °C": {"r²SCAN": -16.8, "PBEsol": -16.2, "RPBE": -14.3, "spread": 2.5}, "300 °C": {"r²SCAN": -11.8, "PBEsol": -11.4, "RPBE": -10.2, "spread": 1.6}, "400 °C": {"r²SCAN": -10.5, "PBEsol": -10.1, "RPBE": -9.0, "spread": 1.5}}}, "Mo": {"set mainly, in r²SCAN at 300 °C, by the": "Mo antisite with a vacancy", "activation energy, eV": {"r²SCAN": 2.17, "PBEsol": 2.11, "RPBE": 1.92, "spread": "0.25 eV, or 12% of their mean size"}, "r²SCAN prefactor, cm²/s": 6e-05, "r²SCAN activation volume, in atoms' volumes": 0.76, "log10 of D, in cm²/s": {"100 °C": {"r²SCAN": -33.6, "PBEsol": -32.8, "RPBE": -30.3, "spread": 3.3}, "300 °C": {"r²SCAN": -23.3, "PBEsol": -22.9, "RPBE": -21.2, "spread": 2.1}, "400 °C": {"r²SCAN": -20.5, "PBEsol": -20.1, "RPBE": -18.7, "spread": 1.8}}}, "whole formula units": {"set mainly, in r²SCAN at 300 °C, by the": "Mo antisite with a vacancy", "activation energy, eV": {"r²SCAN": 2.17, "PBEsol": 2.11, "RPBE": 1.92, "spread": "0.25 eV, or 12% of their mean size"}, "r²SCAN prefactor, cm²/s": 0.0004, "r²SCAN activation volume, in atoms' volumes": 0.76, "log10 of D, in cm²/s": {"100 °C": {"r²SCAN": -32.8, "PBEsol": -32.0, "RPBE": -29.5, "spread": 3.3}, "300 °C": {"r²SCAN": -22.5, "PBEsol": -22.1, "RPBE": -20.4, "spread": 2.1}, "400 °C": {"r²SCAN": -19.7, "PBEsol": -19.3, "RPBE": -17.9, "spread": 1.8}}}}, "along c": {"each carrier's activation energy at its limiting saddle, eV": {"Al vacancy": {"r²SCAN": 1.29, "PBEsol": 1.17, "RPBE": 1.01}, "Mo vacancy": "no route found", "Al antisite with a vacancy": {"r²SCAN": 10.96, "PBEsol": 10.35, "RPBE": 9.79}, "Mo antisite with a vacancy": {"r²SCAN": 2.67, "PBEsol": 2.65, "RPBE": 2.43}, "divacancy": "no route found", "Al interstitial": {"r²SCAN": 5.57, "PBEsol": 5.25, "RPBE": 5.02}, "Mo interstitial": {"r²SCAN": 5.53, "PBEsol": 5.09, "RPBE": 4.86}}, "Al": {"set mainly, in r²SCAN at 300 °C, by the": "Al vacancy", "activation energy, eV": {"r²SCAN": 1.28, "PBEsol": 1.17, "RPBE": 1.01, "spread": "0.27 eV, or 24% of their mean size"}, "r²SCAN prefactor, cm²/s": 0.003, "r²SCAN activation volume, in atoms' volumes": 0.89, "log10 of D, in cm²/s": {"100 °C": {"r²SCAN": -19.8, "PBEsol": -18.3, "RPBE": -16.1, "spread": 3.7}, "300 °C": {"r²SCAN": -13.8, "PBEsol": -12.8, "RPBE": -11.4, "spread": 2.4}, "400 °C": {"r²SCAN": -12.1, "PBEsol": -11.3, "RPBE": -10.0, "spread": 2.1}}}, "Mo": {"set mainly, in r²SCAN at 300 °C, by the": "Mo antisite with a vacancy", "activation energy, eV": {"r²SCAN": 2.67, "PBEsol": 2.65, "RPBE": 2.43, "spread": "0.24 eV, or 9% of their mean size"}, "r²SCAN prefactor, cm²/s": 0.0001, "r²SCAN activation volume, in atoms' volumes": 0.69, "log10 of D, in cm²/s": {"100 °C": {"r²SCAN": -40.0, "PBEsol": -39.7, "RPBE": -36.7, "spread": 3.3}, "300 °C": {"r²SCAN": -27.3, "PBEsol": -27.2, "RPBE": -25.3, "spread": 2.0}, "400 °C": {"r²SCAN": -23.8, "PBEsol": -23.8, "RPBE": -22.1, "spread": 1.7}}}, "whole formula units": {"set mainly, in r²SCAN at 300 °C, by the": "Mo antisite with a vacancy", "activation energy, eV": {"r²SCAN": 2.67, "PBEsol": 2.65, "RPBE": 2.43, "spread": "0.24 eV, or 9% of their mean size"}, "r²SCAN prefactor, cm²/s": 0.0009, "r²SCAN activation volume, in atoms' volumes": 0.69, "log10 of D, in cm²/s": {"100 °C": {"r²SCAN": -39.2, "PBEsol": -38.9, "RPBE": -36.0, "spread": 3.2}, "300 °C": {"r²SCAN": -26.6, "PBEsol": -26.4, "RPBE": -24.5, "spread": 2.1}, "400 °C": {"r²SCAN": -23.1, "PBEsol": -23.0, "RPBE": -21.3, "spread": 1.8}}}}}}, "for reference, copper, calculated alike": {"set mainly, in r²SCAN at 300 °C, by the": "Cu vacancy", "activation energy, eV": {"r²SCAN": 1.96, "PBEsol": 2.07, "RPBE": 1.68, "spread": "0.39 eV, or 20% of their mean size"}, "r²SCAN prefactor, cm²/s": 0.05, "r²SCAN activation volume, in atoms' volumes": 0.83, "log10 of D, in cm²/s": {"100 °C": {"r²SCAN": -27.8, "PBEsol": -29.3, "RPBE": -24.1, "spread": 5.2}, "300 °C": {"r²SCAN": -18.6, "PBEsol": -19.5, "RPBE": -16.1, "spread": 3.4}, "400 °C": {"r²SCAN": -16.0, "PBEsol": -16.8, "RPBE": -13.9, "spread": 2.9}}}, "doubts": ["Some of these results are doubtful; see the notes after them."], "notes_on_the_results": {"doubts": ["For the Al antisite with a vacancy: The search found other magnetic states, lower by up to 0.09 eV in r²SCAN. Their energies are used, but their structures weren't relaxed again. r²SCAN tends to overstate metals' magnetism.", "For the divacancy: The potential's search left paths untried or unsettled that might be lower.", "For the Al interstitial: The potential's search left paths untried or unsettled that might be lower along c.", "For the Mo interstitial: The potential's search left paths untried or unsettled that might be lower."]}}